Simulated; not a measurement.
{"series": "Adsorption of the chlorosilanes on hydroxylated wurtzite ZnO(0001), with 5.6 bridging OH per nm²", "what_changes": "the number of Cl", "about": "These values are gathered from the members' own records, and the series may have further members that aren't given here. A pair of members is compared in the methods that have both. The methods disagree on it if two put it in opposite orders, each by more than any stated margin, and it's otherwise too close to tell if one is within that margin. Signs are counted likewise. A percentage is null where the mean size is within the margin. Agreement between methods doesn't show that they're right.", "quantities": [{"quantity": "adsorption energy, in eV", "methods_and_checks": ["Plane-wave PAW DFT, with one adsorbate in a periodic slab's cell. A learned potential proposed the poses, r²SCAN+rVV10 relaxed the best, and the other functionals took its lowest structure, which they relaxed again on metals and left as it was elsewhere, so another form may be lower in them. Each value is for the lowest structure found in which the adsorbate stays whole, counted from the clean slab and the free adsorbate, and is negative for binding. A member that reacted in every start, or in effect in its lowest structure, is missing. Reactions weren't searched for and no barrier was calculated, so a member with no remark on a lower product may be only metastable too. Members can also differ in their cell, as each one's coverage shows, and unlike surfaces in their slab's thickness and in how fully they're ended."], "members": [{"member": "SiH4", "note": "0.9 per nm²; Si bonded to the surface's O at 1.69 Å, with 3 Zn–O bonds of the slab opened; the search also met a lower product of a reaction, at -1.35 eV in r²SCAN+rVV10; its class is unchecked against measurements", "r²SCAN+rVV10": -0.86, "rev-vdW-DF2": -0.65, "RPBE-D3": -0.76, "HSE06-D3": -0.94, "ωB97M-V": -0.63}, {"member": "SiH2Cl2", "note": "0.9 per nm²; Si bonded to the surface's O at 1.72 Å, hydrogen-bonded, with 3 Zn–O bonds of the slab opened; the search also met a lower product of a reaction, at -3.22 eV in r²SCAN+rVV10; its class is unchecked against measurements", "r²SCAN+rVV10": -1.72, "rev-vdW-DF2": -1.51, "RPBE-D3": -1.57, "HSE06-D3": -1.9, "ωB97M-V": -1.63}, {"member": "SiHCl3", "note": "0.9 per nm²; Si bonded to the surface's O at 1.71 Å, hydrogen-bonded, with 3 Zn–O bonds of the slab opened; the search also met a lower product of a reaction, at -3.30 eV in r²SCAN+rVV10; its class is unchecked against measurements", "r²SCAN+rVV10": -1.79, "rev-vdW-DF2": -1.52, "RPBE-D3": -1.52, "HSE06-D3": -1.96, "ωB97M-V": -1.79}, {"member": "SiCl4", "note": "0.9 per nm²; Si bonded to the surface's O at 1.69 Å, hydrogen-bonded, with 3 Zn–O bonds of the slab opened; the search also met a lower product of a reaction, at -3.51 eV in r²SCAN+rVV10; its class is unchecked against measurements", "r²SCAN+rVV10": -1.85, "rev-vdW-DF2": -1.57, "RPBE-D3": -1.57, "HSE06-D3": -2.04, "ωB97M-V": -1.85}], "agreement": {"margin": 0.05, "all methods": {"on_each_member's_sign": {"agree": 4, "disagree": 0}, "on_each_pair's_order": {"agree": 3, "disagree": 0, "too_close_to_tell": 3}}, "rev-vdW-DF2 against r²SCAN+rVV10": {"on_each_member's_sign": {"agree": 4, "disagree": 0}, "on_each_pair's_order": {"agree": 4, "disagree": 0, "too_close_to_tell": 2}, "mean_difference": 0.242, "mean_absolute_difference_as_percent_of_the_mean_size": 15.6, "mean_absolute_difference_in_changes_between_members_as_percent_of_their_mean_size": 8.9}, "RPBE-D3 against r²SCAN+rVV10": {"on_each_member's_sign": {"agree": 4, "disagree": 0}, "on_each_pair's_order": {"agree": 3, "disagree": 0, "too_close_to_tell": 3}, "mean_difference": 0.2, "mean_absolute_difference_as_percent_of_the_mean_size": 12.9, "mean_absolute_difference_in_changes_between_members_as_percent_of_their_mean_size": 21.7}, "HSE06-D3 against r²SCAN+rVV10": {"on_each_member's_sign": {"agree": 4, "disagree": 0}, "on_each_pair's_order": {"agree": 6, "disagree": 0}, "mean_difference": -0.155, "mean_absolute_difference_as_percent_of_the_mean_size": 10.0, "mean_absolute_difference_in_changes_between_members_as_percent_of_their_mean_size": 11.2}, "ωB97M-V against r²SCAN+rVV10": {"on_each_member's_sign": {"agree": 4, "disagree": 0}, "on_each_pair's_order": {"agree": 6, "disagree": 0}, "mean_difference": 0.08, "mean_absolute_difference_as_percent_of_the_mean_size": 5.1, "mean_absolute_difference_in_changes_between_members_as_percent_of_their_mean_size": 25.7}}}]}